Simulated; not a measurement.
{"subject": "Segregation of C to the Σ7 (111) twist boundary of Cu (fcc)", "series": ["Guests at the Σ7 (111) twist boundary of Cu (fcc), in which the guest changes", "C at the grain boundaries of Cu (fcc), in which the boundary changes", "C at the Σ7 (111) twist boundary of fcc metals, in which the host changes"], "method": "Plane-wave PAW r²SCAN, at a cutoff of 450 eV, with no spin–orbit coupling, zero-point energy or entropy. The periodic cell has 273 sites and one guest for every 1.16 nm² of the boundary, 11.6 Å from its images. Its size is fixed, and its second boundary, whose atoms are held, is 14.6 Å away. The learned potential PET-MAD proposed forms at the boundary from 104 starts. r²SCAN relaxed 7 of those forms, mostly the likeliest to be lowest. The perfect crystal, in a cell of 108 sites, was searched likewise. The starts had the guest both on sites and in holes, and an atom that it replaces goes to the perfect crystal. The boundary has more symmetry than the whole cell, so some of the forms that were relaxed may be near copies. Only the lowest of any that match is listed. A guest beside a vacancy wasn't tried, and a large one may lie lower there. Relaxations ran to 0.015 eV/Å, looser than the program's default, on 4 k-points with a Gaussian smearing of 0.25 eV. Each energy is a single point on 20 k-points, at a smearing of 0.15 eV, with a search for lower electronic states, extrapolated to no smearing. In those the program solves a few k-points and interpolates to the rest, which isn't its default, and the search's trials take a coarser mesh. The other cells' meshes are about as dense. The other methods are such single points on r²SCAN's lowest structures, scaled to their own volume of Cu: PBEsol (390 eV, lengths × 0.9964) and RPBE (390 eV, lengths × 1.0269). Neighbours are an element's atoms up to 1.25 times as far as its nearest. A segregation energy is a form's energy less that of the guest's lowest form in the perfect crystal, so a negative one means that the boundary binds it. Whether the guest would dissolve or precipitate isn't tested.", "known_errors": "In our tests on 14 cases in metals, twice the area moved the lowest segregation energy by 0.04 eV on average (6% of the mean size, and at most 0.20 eV), and the change in the work of separation by 0.05 eV on average (5% of the mean size, and at most 0.39 eV). Harder searches on other potentials found a form over 0.05 eV lower, in the bulk or at the boundary, in none of 40 random cases, and on the faces in 1 of 40.", "lab_check": "This sort missed its lab check, of segregation energies in metals. Differences between guests' enthalpies in one metal were off by 0.43 eV, or 139% of their measured size. The median of three of our higher-energy boundaries stood for a polycrystal. Ours is the lowest site's energy at 0 K, while a measurement is made hot, and averages over many sites.", "clean_boundary": {"method": "r²SCAN", "crystal": "fcc", "sigma": 7, "disorientation_deg": 38.21, "energy_J_m2": 0.41, "excess_volume_A": 0.11, "work_of_separation_J_m2": 2.73, "roomiest_hole_radius_A": 1.83, "roomiest_hole_radius_in_the_bulk_A": 1.79, "repeat_in_coincidence_cells": 1, "found_by": "A search of 3,445 trials on interatomic potentials, ranked by the learned PET-MAD, varied the grains' slide, the boundary's number of atoms and its repeat, at the crystal's composition. r²SCAN relaxed the lowest candidates, and this is the lowest of those that ended soundly, or the simplest that ties with it. Another form lies within 3% of its energy."}, "in_the_perfect_crystal": [{"form": "interstitial", "r²SCAN": {"nearest_site_of_the_clean_cell_A": 1.79, "guest_to_neighbours_A": {"Cu": [1.9, 1.9, 1.91, 1.91, 1.91, 1.91]}, "guest_Voronoi_volume_A3": 6.9, "largest_move_of_the_host_A": 0.12, "guest_Bader_charge_e": -1.01}}, {"form": "off its site, with one Cu site left empty 1.6 Å away", "r²SCAN": {"site_without_the_guest": {"neighbours": "12 Cu at a mean 2.53 Å", "Voronoi_volume_A3": 11.4}, "guest_off_that_site_A": 1.55, "guest_to_neighbours_A": {"Cu": [1.89, 1.89, 1.89, 1.89, 2.04]}, "guest_Voronoi_volume_A3": 9.7, "largest_move_of_the_host_A": 0.09, "guest_Bader_charge_e": -0.89, "above_the_lowest_eV": 1.0}}], "at_the_boundary": [{"form": "interstitial, on the plane", "r²SCAN": {"nearest_site_of_the_clean_cell_A": 1.81, "guest_to_neighbours_A": {"Cu": [1.93, 1.93, 1.93, 1.94, 1.94, 1.95]}, "guest_Voronoi_volume_A3": 7.6, "largest_move_of_the_host_A": 0.14, "guest_Bader_charge_e": -0.97, "segregation_energy_eV": -0.58}}, {"form": "interstitial, on the plane", "r²SCAN": {"nearest_site_of_the_clean_cell_A": 1.61, "guest_to_neighbours_A": {"Cu": [1.9, 1.91, 1.94, 1.96, 1.96, 1.97]}, "guest_Voronoi_volume_A3": 7.6, "largest_move_of_the_host_A": 0.31, "guest_Bader_charge_e": -0.97, "segregation_energy_eV": -0.41}}, {"form": "interstitial, on the plane", "r²SCAN": {"nearest_site_of_the_clean_cell_A": 1.64, "guest_to_neighbours_A": {"Cu": [1.89, 1.9, 1.93, 1.93, 1.97, 1.98]}, "guest_Voronoi_volume_A3": 7.3, "largest_move_of_the_host_A": 0.25, "guest_Bader_charge_e": -0.98, "segregation_energy_eV": -0.33}}], "lowest_form": {"segregation_energy_eV": {"r²SCAN": -0.58, "PBEsol": -0.58, "RPBE": -0.46}, "agreement": "The methods agree on the sign. In r²SCAN, PBEsol and RPBE the boundary binds the guest. They span 0.12 eV, or 21% of the largest."}, "cohesion": {"method": "The cell is parted at the weakest cut that was found for the clean boundary (others may be as weak) by 13 Å of vacuum, with a dipole correction, and relaxed. The change in the work of separation is the guest's energy on the faces less that in its lowest form at the boundary (Rice and Wang's measure), so a positive one strengthens it and a negative one embrittles it. This is ideal brittle parting, with no plasticity, and it matters only as far as the guest gathers there. r²SCAN relaxed 3 of the potential's forms on the faces.", "lab_check": "This sort passed its lab check, of the sign of a guest's effect on cohesion in metals. Most of those measurements are loose, and the size of the change is unchecked.", "with_the_guest_in_its_lowest_form_on_or_just_under_either_face": {"form": "added, 0.7 Å beneath the outermost plane of a face", "r²SCAN": {"guest_to_neighbours_A": {"Cu": [1.87, 1.87, 1.87, 1.99, 1.99, 1.99]}, "guest_Voronoi_volume_A3": 7.3, "largest_move_of_the_host_A": 0.25, "guest_Bader_charge_e": -1.02, "change_in_work_function_eV": 0.02, "segregation_energy_eV": -0.32}, "change_in_work_of_separation_eV_per_guest": {"r²SCAN": 0.26, "PBEsol": 0.28, "RPBE": 0.22}, "at_this_coverage": {"r²SCAN": {"J_m2": 0.04, "percent_of_the_clean_work": 1.3}}, "agreement": "The methods agree on the sign. In r²SCAN, PBEsol and RPBE it raises the work of separation of the boundary. They span 0.06 eV, or 21% of the largest."}, "with_the_guest_left_where_that_cut_finds_it": {"form": "added, 1.0 Å beyond the outermost plane of a face", "r²SCAN": {"guest_to_neighbours_A": {"Cu": [1.82, 1.82, 1.83]}, "largest_move_of_the_host_A": 0.15, "guest_Bader_charge_e": -0.68, "change_in_work_function_eV": 0.14, "segregation_energy_eV": 0.15}, "change_in_work_of_separation_eV_per_guest": {"r²SCAN": 0.73, "PBEsol": 0.81, "RPBE": 0.67}, "at_this_coverage": {"r²SCAN": {"J_m2": 0.1, "percent_of_the_clean_work": 3.7}}, "agreement": "The methods agree on the sign. In r²SCAN, PBEsol and RPBE it raises the work of this parting, which isn't the easiest. They span 0.14 eV, or 17% of the largest."}}, "structure": {"about": "The lowest form at the boundary, relaxed in r²SCAN, in Å, from the guest outwards. The boundary is normal to z.", "cell": [[10.034, 5.793, 0.0], [-10.034, 5.793, 0.0], [0.919, 1.847, 27.057]], "atoms": "C 0.00 0.00 0.00; Cu -1.03 1.11 -1.20; Cu -1.05 -1.11 1.19; Cu 1.49 -0.29 1.20; Cu 1.51 0.29 -1.18; Cu -0.46 -1.49 -1.17; Cu -0.48 1.49 1.16; Cu 0.93 -2.76 1.08; Cu 0.95 2.76 -1.09; Cu -2.88 -0.60 -1.08; Cu -2.90 0.60 1.08; Cu 1.94 2.25 1.09; Cu 1.95 -2.25 -1.08; Cu 0.46 -1.35 3.21; Cu 0.49 1.36 -3.20; Cu -1.43 -0.31 -3.20; Cu -1.45 0.32 3.19; Cu 0.97 -1.14 -3.19; Cu 0.95 1.15 3.20; Cu 3.35 -1.91 1.05; Cu -3.36 1.92 -1.05; Cu 3.37 1.91 -1.05; Cu -1.41 3.60 -1.08; Cu -3.38 -1.91 1.05; Cu -1.43 -3.60 1.08; Cu 3.84 0.62 1.07; Cu 0.00 -3.90 -1.05; Cu -0.01 3.91 1.05; Cu 3.86 -0.61 -1.07; Cu -2.43 -3.07 -1.07; Cu -2.45 3.08 1.06; Cu -1.93 2.21 -3.17; Cu -1.95 -2.20 3.17; Cu 2.89 -0.52 3.18; Cu 2.91 0.53 -3.17; Cu -0.96 -2.82 -3.16; Cu -0.98 2.83 3.16; Cu 2.38 -2.97 3.15; Cu -0.01 -3.82 3.16; Cu 2.40 2.99 -3.15; Cu -3.80 0.53 -3.15; Cu 0.01 3.83 -3.16; Cu -3.82 -0.52 3.15; Cu -3.33 -1.96 -3.16; Cu 3.33 1.97 3.16; Cu 3.35 -1.96 -3.16; Cu 1.43 -3.61 -3.15; Cu 1.41 3.63 3.15; Cu -3.35 1.97 3.16; Cu 0.01 -0.03 -5.25; Cu -0.01 0.05 5.25; Cu 0.48 -5.19 1.07; Cu 0.50 5.19 -1.07; Cu -4.75 -2.21 -1.07; Cu 4.25 3.07 1.07; Cu 4.27 -3.06 -1.07; Cu -4.77 2.21 1.07; Cu -5.25 0.31 -1.13; Cu -5.28 -0.30 1.13; Cu -0.47 2.46 -5.23; Cu 1.91 -1.61 5.24; Cu -0.50 -2.44 5.24; Cu -2.38 0.80 -5.23; Cu 1.93 1.62 -5.23; Cu -2.40 -0.78 5.23; Cu -1.90 -1.69 -5.23; Cu 2.38 0.87 5.24; Cu 2.40 -0.85 -5.23; Cu 0.48 -2.52 -5.23; Cu -1.92 1.71 5.23; Cu 0.46 2.54 5.23; Cu 5.68 -1.02 1.12; Cu 5.70 1.03 -1.12; Cu 4.77 -2.18 3.15; Cu -4.31 3.00 -3.15; Cu -4.33 -2.99 3.15; Cu 4.79 2.19 -3.15; Cu 5.25 0.33 3.17; Cu 5.27 -0.32 -3.17; Cu -0.46 -5.28 -3.15; Cu -0.48 5.29 3.15; Cu 6.25 1.45 1.13; Cu 6.28 -1.44 -1.12; Cu -5.71 -1.13 -3.16; Cu -5.73 1.14 3.17; Cu 1.42 -4.08 5.22; Cu 1.44 4.10 -5.22; Cu -4.29 -0.85 -5.22; Cu -2.87 3.29 -5.23; Cu -2.89 -3.27 5.23; Cu 4.30 -0.79 5.23; Cu -4.31 0.87 5.22; Cu 4.32 0.80 -5.22; Cu 2.87 -3.34 -5.22; Cu 2.85 3.35 5.22; Cu -1.42 -4.18 -5.23; Cu -1.44 4.19 5.23; Cu -6.22 1.36 -3.17; Cu -6.24 -1.35 3.17; Cu 3.81 -3.26 5.22; Cu -0.94 4.93 -5.22; Cu -4.77 1.62 -5.22; Cu -4.79 -1.61 5.22; Cu 4.76 1.70 5.23; Cu -3.81 -3.33 -5.22; Cu 4.78 -1.68 -5.22; Cu 0.97 -5.00 -5.21; Cu -3.83 3.35 5.23; Cu 0.95 5.02 5.22; Cu -7.09 -1.45 -1.12; Cu -7.12 1.45 1.12; Cu -0.94 1.08 -7.29; Cu 1.45 0.25 -7.29; Cu 1.42 -0.23 7.30; Cu -0.97 -1.05 7.30; Cu -0.47 -1.41 -7.29; Cu -0.49 1.44 7.29; Cu -7.69 1.02 -1.12; Cu 0.94 -2.71 7.29; Cu 0.97 2.73 -7.29; Cu -2.86 -0.58 -7.28; Cu -7.71 -1.02 1.12; Cu 1.92 -2.24 -7.29; Cu -2.88 0.61 7.29; Cu 1.90 2.26 7.29; Cu 7.14 -1.34 3.17; Cu 7.17 1.35 -3.17; Cu 8.10 -0.30 1.13; Cu 8.13 0.31 -1.14; Cu -1.43 3.56 -7.29; Cu -3.34 1.90 -7.29; Cu -1.45 -3.53 7.30; Cu 3.34 -1.88 7.29; Cu -3.35 -1.87 7.29; Cu 3.36 1.90 -7.29; Cu 3.81 0.60 7.29; Cu 3.83 -0.58 -7.28; Cu -2.38 -3.07 -7.29; Cu 0.01 -3.90 -7.28; Cu -2.40 3.09 7.29; Cu -0.01 3.92 7.29; Cu 7.64 1.13 3.18; Cu 7.66 -1.12 -3.17; Cu -6.68 -0.03 -5.22; Cu -6.20 -2.51 -5.22; Cu 6.68 0.05 5.24; Cu -6.70 0.05 5.23; Cu 6.70 -0.03 -5.23; Cu -8.11 -0.33 -3.16; Cu -8.13 0.34 3.16; Cu -5.25 0.25 -7.28; Cu -4.77 -2.23 -7.28; Cu -5.27 -0.23 7.29; Cu 4.31 -3.06 -7.28; Cu 4.29 3.09 7.29; Cu 2.40 -4.72 -7.28; Cu -4.79 2.26 7.29; Cu 2.38 4.74 7.29; Cu 5.73 -1.05 7.30; Cu 5.75 1.08 -7.29; Cu -1.42 -0.31 -9.34; Cu 0.49 1.35 -9.35; Cu -1.45 0.34 9.34; Cu 0.94 1.15 9.35; Cu 0.97 -1.14 -9.35; Cu 0.47 -1.34 9.37; Cu 6.20 1.43 7.29; Cu 6.22 -1.41 -7.29; Cu -1.90 2.18 -9.35; Cu 2.88 0.52 -9.35; Cu 2.86 -0.49 9.36; Cu -1.92 -2.14 9.37; Cu -0.94 -2.80 -9.35; Cu -0.95 2.83 9.34; Cu 2.39 -2.97 9.34; Cu -0.03 -3.80 9.36; Cu 0.01 3.83 -9.35; Cu -3.81 0.52 -9.34; Cu 2.41 3.00 -9.35; Cu -3.33 -1.96 -9.35; Cu 3.36 -1.96 -9.34; Cu -3.83 -0.49 9.35; Cu 1.45 -3.62 -9.35; Cu 3.32 1.99 9.36; Cu -3.37 1.99 9.36; Cu 1.43 3.66 9.37; Cu -7.16 -1.41 -7.28; Cu -7.18 1.43 7.28; Cu 9.07 0.88 5.23; Cu 5.24 0.34 9.34; Cu 4.77 -2.14 9.37; Cu 5.27 -0.30 -9.34; Cu 4.80 2.18 -9.35; Cu -2.85 -4.44 -9.35; Cu -0.47 -5.28 -9.34; Cu -2.87 4.46 9.36; Cu -0.49 5.31 9.35; Cu 8.11 -0.22 7.29; Cu 8.13 0.24 -7.29; Cu -5.72 -1.14 -9.35; Cu -5.75 1.15 9.34; Cu -6.20 1.35 -9.34; Cu -6.22 -1.33 9.36; Cu 5.74 2.83 9.34; Cu 5.75 -2.79 -9.34; Cu -0.07 0.03 11.39; Cu 0.01 -0.01 -11.40; Cu -1.91 1.79 11.37; Cu -2.39 0.79 -11.40; Cu -1.88 -1.69 -11.39; Cu 0.52 2.50 11.39; Cu 1.93 1.62 -11.41; Cu -0.46 2.47 -11.42; Cu 2.39 -0.86 -11.41; Cu 0.50 -2.52 -11.42; Cu -2.43 -0.73 11.43; Cu 1.95 -1.59 11.44; Cu 2.36 0.88 11.44; Cu -0.49 -2.41 11.46; Cu -9.54 -0.58 -7.28; Cu -9.57 0.61 7.28; Cu 7.63 1.15 9.35; Cu 7.65 -1.14 -9.35; Cu 1.43 -4.01 11.37; Cu 4.31 0.79 -11.40; Cu -2.85 3.27 -11.42; Cu 4.26 -0.73 11.43; Cu -4.30 -0.86 -11.41; Cu -1.42 -4.17 -11.41; Cu 2.89 -3.33 -11.42; Cu -4.33 0.88 11.44; Cu -1.40 4.21 11.44; Cu 2.86 3.38 11.46; Cu -8.11 -0.31 -9.34; Cu -8.14 0.34 9.34; Cu 4.78 1.79 11.37; Cu -4.76 1.62 -11.41; Cu 4.81 -1.69 -11.39; Cu 0.96 -5.00 -11.39; Cu -3.80 -3.33 -11.42; Cu -4.74 -1.59 11.44; Cu 0.92 5.06 11.43; Cu -3.83 3.38 11.46; Cu 6.62 0.03 11.39; Cu -6.17 2.50 11.39; Cu -6.68 -0.02 -11.39; Cu 6.70 -0.02 -11.40; Cu -6.19 -2.52 -11.42; Cu -6.76 0.03 11.39; Cu -0.41 -1.36 -13.44; Cu -1.00 1.11 -13.44; Cu 1.43 0.27 -13.49; Cu 7.21 2.50 11.39; Cu -2.85 -0.65 -13.42; Cu 1.02 2.72 -13.49; Cu 1.93 -2.24 -13.51; Cu 3.84 -0.65 -13.42; Cu 3.33 1.87 -13.48; Cu -3.36 1.87 -13.48; Cu -2.33 -3.07 -13.49; Cu -1.42 3.55 -13.51; Cu -0.01 -3.92 -13.48; Cu -8.57 -1.69 -11.39; Cu 2.34 -4.68 -13.44; Cu -5.26 0.27 -13.49; Cu -4.76 -2.24 -13.51; Cu 4.36 -3.07 -13.49; Cu 9.08 -0.86 -11.41; Cu 9.05 0.88 11.44; Cu 5.69 1.11 -13.44; Cu -1.92 -5.53 -13.49; Cu 6.28 -1.36 -13.44; Cu -7.10 -1.36 -13.44; Cu -9.54 -0.65 -13.42"}, "run_times": ["relaxations with the learned potential PET-MAD, which propose the guest's sites, 4 runs (108 to 273 atoms): 87 to 952 s each on 16 vCPUs (Intel Xeon).", "r²SCAN relaxation, 3 runs (108 to 109 atoms): 95 to 179 s each on 8 vCPUs (AMD EPYC).", "r²SCAN single point, with a search for lower electronic states, in the DFT code (108 atoms): 354 s on 16 vCPUs (AMD EPYC).", "r²SCAN single point, with a search for lower electronic states, in the DFT code, 3 runs (109 to 274 atoms): 40 to 129 s each on one H100.", "r²SCAN single point, with a search for lower electronic states, in the DFT code, 2 runs (108 to 273 atoms): 35 to 140 s each on one H200.", "PBEsol stresses of the perfect crystal, for its lattice, in the DFT code (1 atoms): 4 s on 16 vCPUs (AMD EPYC).", "PBEsol single point, with a search for lower electronic states, in the DFT code, 2 runs (108 to 109 atoms): 428 to 594 s each on 8 vCPUs (AMD EPYC).", "RPBE stresses of the perfect crystal, for its lattice, in the DFT code (1 atoms): 5 s on 16 vCPUs (AMD EPYC).", "RPBE single point, with a search for lower electronic states, in the DFT code, 2 runs (108 to 109 atoms): 426 to 596 s each on 8 vCPUs (AMD EPYC).", "r²SCAN relaxation, 13 runs (273 to 274 atoms): 163 to 1,030 s each on 32 vCPUs (AMD EPYC, AMD EPYC 9755, Intel Xeon).", "r²SCAN single point, with a search for lower electronic states, in the DFT code, 7 runs (273 to 274 atoms): 1,176 to 2,843 s each on 32 vCPUs (AMD EPYC, Intel Xeon).", "PBEsol single point, with a search for lower electronic states, in the DFT code, 2 runs (273 to 274 atoms): 1,219 to 1,903 s each on 32 vCPUs (AMD EPYC 9755, Intel Xeon).", "RPBE single point, with a search for lower electronic states, in the DFT code, 2 runs (273 to 274 atoms): 1,491 to 1,974 s each on 32 vCPUs (AMD EPYC 9755, Intel Xeon).", "r²SCAN relaxation (273 atoms): 20 s on one H200.", "r²SCAN relaxation, 2 runs (273 atoms): 26 to 32 s each on one H100.", "PBEsol single point, with a search for lower electronic states, in the DFT code, 3 runs (273 to 274 atoms): 61 to 77 s each on one H100.", "RPBE single point, with a search for lower electronic states, in the DFT code, 3 runs (273 to 274 atoms): 66 to 70 s each on one H100."]}